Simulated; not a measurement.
{"formula": "Rb2KLuI6", "space_group": "Fm-3m", "property": "Bader charges", "method": {"name": "r²SCAN+rVV10, with Bader's analysis of the density", "program": "our DFT code", "known_error": "In our tests on over 100 crystals, our DFT code's and VASP's mean charges of an element differed by 0.01 e in the median, and by about 0.3 e at most, in perchlorates, where our DFT code's match a calculation with all the electrons."}, "notes": ["A Bader charge is not an oxidation state: in a salt it's usually smaller, and in an alloy it also counts how the atoms share the space.", "Our own script averages the atoms' charges, and gives any maximum of the density on a bond between two like atoms of a non-metal or metalloid to those atoms.", "The values leave out spin–orbit coupling.", "The remaining notes are on the crystal's structure and ground state.", "The gap of a halide in r²SCAN+rVV10 is typically 25 to 35% too narrow, by our tests.", "With spin–orbit coupling a gap in r²SCAN+rVV10 is usually too narrow, so it needn't be nearer the real one than the gap without."], "values": {"mean_charges_e": {"Rb": 0.91, "K": 0.8, "Lu": 1.93, "I": -0.76}, "mean_basin_volumes_Å3": {"Rb": 37.5, "K": 19.7, "Lu": 14.8, "I": 59.0}}, "structure": {"cell": {"a": 12.381}, "sites": [["Rb", "8c", 0.25, 0.25, 0.25], ["K", "4a", 0, 0, 0], ["Lu", "4b", 0.5, 0.5, 0.5], ["I", "24e", 0.2627, 0, 0]], "relaxed_in": "r²SCAN+rVV10", "starting_structure": "a guess, made by putting other elements into a known structure and scaling its cell"}, "ground_state": {"method": "r²SCAN+rVV10", "program": "our DFT code", "energy_above_hull_meV_per_atom": 74, "magnetic_order": "none"}, "notes_on_the_results": {"notes": ["The basins leave out 2% of the cell, where the density is under 0.001 electrons per bohr³."]}, "run_times": {"this_property": ["Our DFT code, r²SCAN+rVV10 single point with Bader charges (10 atoms, 5×5×5 k-mesh): 39 s on 4 vCPUs (Intel Xeon)."]}}